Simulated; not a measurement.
{"material": "Pmc2₁ InGaN₂(100) [wurtzite (11-20)] on I-42d CdGeAs₂(100)", "family": "junctions of semiconductors and insulators", "design": {"substrate": "CdGeAs2", "film": "InGaN2", "fit": 1}, "method": "One abrupt interface between two stoichiometric slabs in vacuum, at 0 K, with the film strained to the substrate. Indices are on the axes of each space group's standard setting. Each crystal was relaxed beforehand in r²SCAN+rVV10 in VASP. The learned potential PET-MAD ranked its faces and endings, and with D3 chose the arrangement, and but for magnetic metals and some other magnets set the film's thinning and inner displacements and each slab's far face, which DFT holds as they are. r²SCAN+rVV10 in our DFT code (PAW, 480 eV, dipole correction) relaxed up to 6 Å on each side of the interface, and the same atoms of each slab alone, for up to three pairs of endings. The values are those of the pair with the highest work of separation less the cost of its two cuts, which is the potential's less what the bare slabs gain in DFT. Band edges are those of the unstrained bulk crystals in HSE06, plus any spin–orbit shift from r²SCAN in VASP, lined up by the atoms' potentials in each slab's middle, and followed to the interface along any field there.", "check_against_measurements": {"summary": "The valence offsets were compared with published measurements on 103 pairs, whatever face was measured, and the conduction offsets on 40, many of them derived from measured gaps. They were 0.91 and 0.93 eV off (root mean square). Half of the valence offsets were within 0.38 eV, but 19 missed by over 1 eV, and the worst by 3.9 eV. Sorted afterwards, those with a face that is said to be made neutral by a partly filled plane, or with a warning of a field, did no better than predicting no change, and those with a gap of over 6 eV were about 1.2 eV off. The work and the dipole are unchecked. About a fifth of the library was added after this comparison: most of its magnets, ordered alloys and semimetals, every crystal of over 24 atoms, and those with Pr, Nd or a noble gas.", "properties": {"valence offset": {"bar": "missed, with a mean error in a change of 0.92 eV, against a bar of 0.35 and 1.76 for predicting no change", "least_change_taken_as_resolved": "0.95 eV"}, "conduction offset": {"bar": "missed, with a mean error in a change of 0.70 eV, against a bar of 0.35 and 1.42 for predicting no change", "least_change_taken_as_resolved": "0.95 eV"}}}, "warnings": ["Under this face, InGaN₂'s ordered cell has planes with unlike shares of In and Ga, where a random alloy's are alike. So its bare levels and the values belong to this ordering and ending, and needn't be the alloy's.", "InGaN₂ is a small ordered cell, which stands for a crystal whose mixed atoms are usually disordered. Its gap and band edges may differ from a random one's by a few tenths of an eV.", "Nothing tests how far the two crystals would react in time, or whether this interface could be grown. Other faces, endings or oxygen contents can give very different values."], "caution": "Some of these results are doubtful; see the notes after them.", "substrate": {"formula": "CdGeAs2", "space_group": "I-42d", "lattice_lengths_A": [5.96, 5.96, 11.266], "face": "(100)", "cells_in_the_ending": 1, "outer_planes_before_relaxing": "CdGe, As₃ at 1.4 Å, As at 1.7 Å, Cd₂Ge₂ at 3.0 Å (the cut goes through a plane of Cd₂Ge₂, and leaves it partly filled, with CdGe)", "on_the_relaxed_bare_face": "each element's outermost atom lies at a depth of 0.0 Å for Cd, 0.0 Å for As and 0.3 Å for Ge", "hse06_gap_eV": 0.45, "r2scan_rvv10_gap_without_spin_orbit_coupling_eV": 0.15, "spin_orbit_coupling_included": true, "bare_ionisation_energy_eV": 4.77, "bare_electron_affinity_eV": 4.32}, "film": {"formula": "InGaN2", "space_group": "Pmc2_1", "lattice_lengths_A": [3.341, 5.848, 5.45], "face": "(100)", "cells_in_the_ending": 1, "outer_planes_before_relaxing": "In₂N₂, Ga₂N₂ at 1.7 Å", "on_the_relaxed_bare_face": "each element's outermost atom lies at a depth of 0.0 Å for N, 0.1 Å for In and 1.5 Å for Ga", "note": "The lattice lengths are the unstrained crystal's, and the bare levels the strained film's.", "hse06_gap_eV": 1.59, "r2scan_rvv10_gap_without_spin_orbit_coupling_eV": 0.82, "spin_orbit_coupling_included": true, "bare_ionisation_energy_eV": 5.69, "bare_electron_affinity_eV": 4.09}, "fit": "2 cells of InGaN₂(100) on 1 of CdGeAs₂(100), with [010] along [010], in 67.1 Å² and 176 atoms; the film is strained by +3.4% and +1.9% in the plane and −1.6% along its normal", "values": {"valence_offset_eV": -0.81, "conduction_offset_eV": 0.33, "work_of_separation_J_per_m2": 1.52, "shortest_distance_across_A": 1.86, "interface_dipole_eV": 0.11, "alignment": "straddling (type I), with the lower conduction edge in CdGeAs₂ and the higher valence edge in CdGeAs₂"}, "standard_errors": {}, "definitions": {"valence_offset_eV": "The film's valence edge less the substrate's.", "conduction_offset_eV": "The film's conduction edge less the substrate's.", "work_of_separation_J_per_m2": "The energy to part the interface into two relaxed slabs, with the film still strained.", "shortest_distance_across_A": "The shortest distance between an atom of the substrate and one of the film.", "interface_dipole_eV": "How far joining raises the film's levels against the substrate's, from where a common vacuum level puts them."}, "search": ["the learned potential PET-MAD, with D3's dispersion, relaxed 64 placings of 4 pairs of endings, and has a work of separation of 1.47 J/m² for this one", "CdGeAs₂ ends, before relaxing and in one cell of its face, in CdGe, As₃ at 1.4 Å, As at 1.7 Å, Cd₂Ge₂ at 3.0 Å (the cut goes through a plane of Cd₂Ge₂, and leaves it partly filled, with CdGe)", "InGaN₂ ends, before relaxing and in one cell of its face, in In₂N₂, Ga₂N₂ at 1.7 Å", "InGaN₂'s indices are on its ordered cell's axes, and its (100) is the (11-20) face of its parent wurtzite"], "other_endings": ["in the same DFT with CdGeAs₂ ending in As₂, Cd₂Ge₂ at 1.5 Å, As₃ at 2.9 Å (the cut goes through a plane of As₄, and leaves it partly filled, with As₂), which ranks 0.28 J/m² behind: valence offset −1.20 eV, conduction offset −0.06 eV, dipole −0.48 eV and work of separation 1.21 J/m², with a bare ionisation energy of 4.97 eV for CdGeAs₂ and N–As nearest across (its joined cell's furthest atom, of Cd, moved 0.90 Å)", "in the same DFT with InGaN₂ ending in Ga₂N₂, In₂N₂ at 1.7 Å, which ranks 0.36 J/m² behind: valence offset −1.20 eV, conduction offset −0.06 eV, dipole +0.71 eV and work of separation 1.17 J/m², with a bare ionisation energy of 6.68 eV for InGaN₂ and N–Ge nearest across (its joined cell's furthest atom, of Ge, moved 1.22 Å; less sure, for a rearranged joined cell and a rearranged bare slab)"], "bonding": "shortest distance across 1.86 Å (N–Ge, the film's atom first); contacts within 1.17 times their covalent radii and 0.7 Å of both atoms' shortest: N–Ge 1.5 per nm² at 1.86 Å, N–Cd 1.5 per nm² at 2.21 Å, In–As 6.0 per nm² at 2.64–2.89 Å", "structure": {"cell_A": [[5.96, 0.0, 0.0], [0.0, 11.266, 0.0], [0.0, 0.0, 60.48]], "symbols": "Cd Ge As As As As Cd Cd Ge Ge As As As As Cd Cd Ge Ge As As As As Cd Cd Ge Ge As As As As Cd Cd Ge Ge As As As As Cd Cd Ge Ge As As As As Cd Cd Ge Ge As As As As Cd Cd Ge Ge As As As As Cd Ge Ga Ga N N In In N N Ga Ga N N In In N N Ga Ga N N In In N N Ga Ga N N In In N N Ga Ga N N In In N N Ga Ga N N In In N N Ga Ga N N In In N N Ga Ga N N In In N N Ga Ga N N In In N N Ga Ga N N In In N N Ga Ga N N In In N N Ga Ga N N In In N N Ga Ga N N In In N N Ga Ga N N In In N N", "substrate_atoms": 64, "positions_from_the_learned_potential_A": [[3.03, 8.52, 8.37], [2.38, 1.93, 7.03], [2.22, 3.55, 8.75], [3.95, 1.73, 8.91], [4.96, 6.93, 8.59], [1.2, 10.2, 8.92], [0.1, 2.87, 10.26], [3.17, 5.8, 10.21], [5.89, 8.48, 10.23], [2.9, 0.02, 10.36], [4.44, 9.88, 11.63], [1.32, 7.05, 11.72], [1.61, 1.42, 11.85], [4.48, 4.24, 11.91], [2.98, 8.45, 13.26], [5.96, 11.27, 13.26], [2.98, 2.82, 13.26], [5.96, 5.63, 13.26], [1.49, 4.22, 14.58], [4.3, 1.41, 14.75], [4.64, 7.04, 14.75], [1.49, 9.86, 14.92], [5.96, 2.82, 16.24], [2.98, 5.63, 16.24], [5.96, 8.45, 16.24], [2.98, 11.27, 16.24], [4.47, 9.86, 17.56], [1.32, 7.04, 17.73], [1.66, 1.41, 17.73], [4.47, 4.22, 17.9], [2.98, 8.45, 19.22], [5.96, 11.27, 19.22], [2.98, 2.82, 19.22], [5.96, 5.63, 19.22], [1.49, 4.22, 20.54], [4.3, 1.41, 20.71], [4.64, 7.04, 20.71], [1.49, 9.86, 20.88], [5.96, 2.82, 22.2], [2.98, 5.63, 22.2], [5.96, 8.45, 22.2], [2.98, 11.27, 22.2], [4.47, 9.86, 23.52], [1.32, 7.04, 23.69], [1.66, 1.41, 23.69], [4.47, 4.22, 23.86], [2.98, 8.45, 25.18], [5.96, 11.27, 25.18], [2.98, 2.82, 25.18], [5.96, 5.63, 25.18], [1.52, 4.27, 26.51], [4.28, 1.36, 26.68], [4.61, 7.01, 26.69], [1.5, 9.87, 26.75], [0.02, 2.83, 28.1], [2.75, 5.81, 28.27], [0.01, 8.52, 28.04], [2.83, 0.02, 28.18], [4.32, 9.7, 29.38], [1.34, 7.48, 29.86], [1.89, 1.66, 29.68], [4.44, 4.25, 29.66], [5.6, 0.49, 30.43], [5.42, 6.15, 30.56], [1.03, 8.86, 53.15], [5.57, 0.41, 53.15], [1.14, 7.04, 53.45], [5.46, 9.85, 53.45], [2.32, 0.51, 51.9], [4.29, 8.96, 51.9], [2.22, 9.57, 51.79], [4.38, 6.75, 51.79], [1.25, 8.93, 50.14], [5.35, 0.48, 50.14], [1.18, 6.94, 50.19], [5.42, 9.76, 50.19], [2.28, 0.49, 48.53], [4.32, 8.93, 48.54], [2.22, 9.54, 48.53], [4.38, 6.72, 48.53], [1.27, 8.94, 46.89], [5.33, 0.48, 46.89], [1.16, 6.95, 46.89], [5.44, 9.77, 46.89], [2.28, 0.49, 45.25], [4.32, 8.93, 45.25], [2.22, 9.54, 45.25], [4.38, 6.72, 45.25], [1.27, 8.94, 43.6], [5.33, 0.48, 43.6], [1.16, 6.95, 43.6], [5.44, 9.77, 43.6], [2.28, 0.49, 41.96], [4.32, 8.93, 41.96], [2.22, 9.54, 41.96], [4.38, 6.72, 41.96], [1.27, 8.94, 40.31], [5.33, 0.48, 40.31], [1.16, 6.95, 40.31], [5.44, 9.77, 40.32], [2.28, 0.49, 38.67], [4.32, 8.93, 38.67], [2.22, 9.54, 38.67], [4.38, 6.72, 38.67], [1.27, 8.94, 37.03], [5.33, 0.48, 37.03], [1.16, 6.95, 37.02], [5.44, 9.77, 37.03], [2.29, 0.49, 35.38], [4.33, 8.97, 35.36], [2.23, 9.54, 35.44], [4.4, 6.74, 35.36], [1.32, 8.99, 33.75], [5.37, 0.52, 33.77], [1.21, 6.99, 33.7], [5.48, 9.78, 33.68], [2.38, 0.49, 32.11], [4.27, 9.01, 32.07], [2.33, 9.67, 32.31], [4.49, 6.79, 32.05], [1.03, 3.22, 53.15], [5.57, 6.04, 53.15], [1.14, 1.4, 53.45], [5.46, 4.22, 53.45], [2.32, 6.14, 51.9], [4.29, 3.33, 51.9], [2.22, 3.93, 51.79], [4.38, 1.12, 51.79], [1.25, 3.3, 50.14], [5.35, 6.12, 50.14], [1.18, 1.31, 50.19], [5.42, 4.13, 50.19], [2.28, 6.12, 48.53], [4.32, 3.3, 48.54], [2.22, 3.91, 48.53], [4.38, 1.09, 48.53], [1.27, 3.31, 46.89], [5.33, 6.12, 46.89], [1.16, 1.32, 46.89], [5.44, 4.13, 46.89], [2.28, 6.12, 45.25], [4.32, 3.3, 45.25], [2.22, 3.91, 45.25], [4.38, 1.09, 45.25], [1.27, 3.31, 43.6], [5.33, 6.12, 43.6], [1.16, 1.32, 43.6], [5.44, 4.13, 43.6], [2.28, 6.12, 41.96], [4.32, 3.3, 41.96], [2.22, 3.91, 41.96], [4.38, 1.09, 41.96], [1.27, 3.31, 40.31], [5.33, 6.12, 40.31], [1.16, 1.32, 40.31], [5.44, 4.13, 40.32], [2.28, 6.12, 38.67], [4.32, 3.3, 38.67], [2.22, 3.91, 38.67], [4.38, 1.09, 38.67], [1.27, 3.31, 37.03], [5.33, 6.12, 37.03], [1.16, 1.32, 37.02], [5.44, 4.13, 37.03], [2.3, 6.12, 35.39], [4.32, 3.31, 35.37], [2.22, 3.92, 35.44], [4.4, 1.1, 35.4], [1.27, 3.33, 33.78], [5.41, 6.12, 33.79], [1.19, 1.35, 33.72], [5.44, 4.16, 33.71], [2.38, 6.03, 32.17], [4.24, 3.27, 32.11], [2.27, 3.98, 32.31], [4.44, 1.14, 32.19]], "relaxed_positions_A": [[3.03, 8.52, 8.37], [2.38, 1.93, 7.03], [2.22, 3.55, 8.75], [3.95, 1.73, 8.91], [4.96, 6.93, 8.59], [1.2, 10.2, 8.92], [0.1, 2.87, 10.26], [3.17, 5.8, 10.21], [5.89, 8.48, 10.23], [2.9, 0.02, 10.36], [4.44, 9.88, 11.63], [1.32, 7.05, 11.72], [1.61, 1.42, 11.85], [4.48, 4.24, 11.91], [2.98, 8.45, 13.26], [5.96, 11.27, 13.26], [2.98, 2.82, 13.26], [5.96, 5.63, 13.26], [1.49, 4.22, 14.58], [4.3, 1.41, 14.75], [4.64, 7.04, 14.75], [1.49, 9.86, 14.92], [5.96, 2.82, 16.24], [2.98, 5.63, 16.24], [5.96, 8.45, 16.24], [2.98, 11.27, 16.24], [4.47, 9.86, 17.56], [1.32, 7.04, 17.73], [1.66, 1.41, 17.73], [4.47, 4.22, 17.9], [2.98, 8.45, 19.22], [5.96, 11.27, 19.22], [2.98, 2.82, 19.22], [5.96, 5.63, 19.22], [1.49, 4.22, 20.54], [4.3, 1.41, 20.71], [4.64, 7.04, 20.71], [1.49, 9.86, 20.88], [5.96, 2.82, 22.2], [2.98, 5.63, 22.2], [5.96, 8.45, 22.2], [2.98, 11.27, 22.2], [4.47, 9.86, 23.52], [1.32, 7.04, 23.69], [1.66, 1.41, 23.69], [4.47, 4.22, 23.86], [2.98, 8.45, 25.18], [5.96, 11.27, 25.18], [2.98, 2.82, 25.18], [5.96, 5.63, 25.18], [1.51, 4.25, 26.5], [4.27, 1.35, 26.69], [4.61, 7.0, 26.7], [1.5, 9.87, 26.75], [0.03, 2.8, 28.09], [2.73, 5.8, 28.28], [-0.0, 8.52, 28.04], [2.83, 0.01, 28.19], [4.33, 9.69, 29.39], [1.34, 7.45, 29.87], [1.9, 1.65, 29.69], [4.47, 4.24, 29.65], [5.59, 0.52, 30.44], [5.39, 6.16, 30.57], [1.03, 8.87, 53.15], [5.56, 0.42, 53.15], [1.13, 7.05, 53.45], [5.45, 9.87, 53.46], [2.31, 0.52, 51.9], [4.28, 8.97, 51.9], [2.21, 9.58, 51.8], [4.38, 6.76, 51.8], [1.25, 8.95, 50.14], [5.34, 0.5, 50.14], [1.17, 6.95, 50.19], [5.41, 9.77, 50.19], [2.27, 0.5, 48.54], [4.32, 8.94, 48.54], [2.21, 9.55, 48.54], [4.37, 6.73, 48.54], [1.26, 8.95, 46.89], [5.32, 0.5, 46.89], [1.15, 6.96, 46.89], [5.43, 9.78, 46.89], [2.27, 0.5, 45.25], [4.32, 8.94, 45.25], [2.21, 9.55, 45.25], [4.37, 6.73, 45.25], [1.26, 8.95, 43.61], [5.32, 0.5, 43.6], [1.15, 6.96, 43.6], [5.43, 9.78, 43.61], [2.27, 0.5, 41.96], [4.32, 8.94, 41.96], [2.21, 9.55, 41.96], [4.37, 6.73, 41.96], [1.26, 8.95, 40.32], [5.32, 0.5, 40.32], [1.15, 6.96, 40.32], [5.43, 9.78, 40.32], [2.27, 0.5, 38.67], [4.32, 8.94, 38.67], [2.21, 9.55, 38.67], [4.37, 6.73, 38.67], [1.26, 8.95, 37.03], [5.32, 0.5, 37.03], [1.15, 6.96, 37.03], [5.43, 9.78, 37.03], [2.28, 0.5, 35.38], [4.33, 8.99, 35.35], [2.22, 9.56, 35.44], [4.4, 6.76, 35.36], [1.31, 9.0, 33.75], [5.37, 0.53, 33.77], [1.2, 7.0, 33.71], [5.48, 9.8, 33.68], [2.36, 0.5, 32.11], [4.27, 9.02, 32.07], [2.32, 9.67, 32.31], [4.48, 6.8, 32.06], [1.03, 3.23, 53.15], [5.56, 6.05, 53.15], [1.13, 1.42, 53.45], [5.45, 4.23, 53.46], [2.31, 6.16, 51.9], [4.28, 3.34, 51.9], [2.21, 3.94, 51.8], [4.38, 1.13, 51.8], [1.25, 3.31, 50.14], [5.34, 6.13, 50.14], [1.17, 1.32, 50.19], [5.41, 4.14, 50.19], [2.27, 6.13, 48.54], [4.32, 3.31, 48.54], [2.21, 3.92, 48.54], [4.37, 1.1, 48.54], [1.26, 3.32, 46.89], [5.32, 6.13, 46.89], [1.15, 1.33, 46.89], [5.43, 4.14, 46.89], [2.27, 6.13, 45.25], [4.32, 3.31, 45.25], [2.21, 3.92, 45.25], [4.37, 1.1, 45.25], [1.26, 3.32, 43.61], [5.32, 6.13, 43.6], [1.15, 1.33, 43.6], [5.43, 4.14, 43.61], [2.27, 6.13, 41.96], [4.32, 3.31, 41.96], [2.21, 3.92, 41.96], [4.37, 1.1, 41.96], [1.26, 3.32, 40.32], [5.32, 6.13, 40.32], [1.15, 1.33, 40.32], [5.43, 4.14, 40.32], [2.27, 6.13, 38.67], [4.32, 3.31, 38.67], [2.21, 3.92, 38.67], [4.37, 1.1, 38.67], [1.26, 3.32, 37.03], [5.32, 6.13, 37.03], [1.15, 1.33, 37.03], [5.43, 4.14, 37.03], [2.29, 6.13, 35.4], [4.31, 3.32, 35.37], [2.21, 3.93, 35.44], [4.39, 1.11, 35.4], [1.26, 3.35, 33.77], [5.41, 6.13, 33.8], [1.19, 1.37, 33.72], [5.43, 4.17, 33.71], [2.38, 6.07, 32.18], [4.23, 3.29, 32.11], [2.26, 4.02, 32.32], [4.42, 1.16, 32.2]], "largest_force_eV_per_A": 0.032}, "notes_on_the_results": {"known_limit": "Our DFT code often warns that a k-mesh, which is shifted off Γ, lacks the crystal's symmetry. For 107 bulk crystals with that warning, the HSE06 gaps were within 0.1 eV of VASP's. Its effect on the slabs is untested. ", "warnings": ["CdGeAs₂'s bare levels, and so the dipole, are those of its partly filled plane, and may be far from a real surface's. So may the line-up, where the crystals hardly bond.", "Alone, the slab of CdGeAs₂ has rearranged, moving an atom of Ge by 1.3 Å. Its bare levels are that slab's, and the work is measured against it."]}, "run_times": ["structure search with the learned potential PET-MAD and D3 (176 atoms): 483 s on 16 vCPUs (AMD EPYC).", "r²SCAN+rVV10 potentials and edges of a bulk crystal in our DFT code, 2 runs (8 atoms): 4 to 8 s each on 16 vCPUs (AMD EPYC).", "HSE06 band edges of a bulk crystal in our DFT code, 2 runs (8 atoms): 21 to 22 s each on 16 vCPUs (AMD EPYC).", "r²SCAN+rVV10 relaxation of a slab in our DFT code, 7 runs (64 to 176 atoms): 114 to 945 s each on 16 vCPUs (AMD EPYC, Intel Xeon).", "r²SCAN+rVV10 single point of a slab in our DFT code, 7 runs (64 to 176 atoms): 50 to 310 s each on 16 vCPUs (AMD EPYC, Intel Xeon)."]}